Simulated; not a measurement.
{"series": "Diffusion of As in place of Si, with one Si vacancy, along interfaces of TiSi2 (C54)", "what_changes": "the liner or cap", "about": "These values are gathered from the members' own records, and the series may have further members that aren't given here. A pair of members is compared in the methods that have both. The methods disagree on it if two put it in opposite orders, each by more than any stated margin, and it's otherwise too close to tell if one is within that margin. Signs are counted likewise. A percentage is null where the mean size is within the margin. Agreement between methods doesn't show that they're right.", "quantities": [{"quantity": "migration barrier in the easiest direction, in eV", "methods_and_checks": ["r²SCAN forms and saddles in the DFT code, from a learned potential's search, with the other methods as single points on those structures, scaled to their own lattices. They're at 0 K, with one defect in a small periodic cell. Each migration barrier counts from the lowest state in its own cell, so an interface that binds the mover can have a higher one than the crystal and still carry more. A migration barrier leaves out the cost of forming the defect. Antisites weren't sought beside a guest, while one of the host's own defects stands for any small group that was found with that atom less or more. Guests weren't tried inside the liner or cap. This sort missed its lab check, of activation energies along wires' interfaces. Differences between liners or caps were off by 0.39 eV, or 128% of their measured size. Real liners and caps are often amorphous, and ours are crystals."], "members": [{"member": "coherent interface of C54 TiSi2(001) with O-terminated α-quartz SiO2(0001)", "r²SCAN": 1.67, "PBEsol": 1.68, "RPBE": 1.61}, {"member": "coincidence interface of C54 TiSi2(001) with Si-terminated 3C-SiC(111)", "note": "The clean interface already has Ti on a site of the crystal's Si (0.8 Å from the plane) and Si on a site of the crystal's Ti (1.4 Å from the plane). Sites here are named by their atoms in the clean cell. So a guest or vacancy in such an atom's place is really on the other sublattice, and its binding includes that antisite's removal, while the other element in its place restores the crystal's order.", "r²SCAN": 2.04, "PBEsol": 1.8, "RPBE": 1.84}, {"member": "coincidence interface of C54 TiSi2(001) with Ta-terminated WC-type TaN(0001)", "note": "For As in place of Si, with one Si vacancy, at the interface: in r²SCAN, the cell without the defect is magnetic, which may be an artefact.", "r²SCAN": 2.48, "PBEsol": 2.48, "RPBE": 2.27}, {"member": "coincidence interface of C54 TiSi2(001) with Ti-terminated TiN(111)", "note": "For As in place of Si, with one Si vacancy, at the interface: in r²SCAN and RPBE, the cell without the defect is magnetic, which may be an artefact. For As in place of Si, with one Si vacancy, at the interface: the final single point at its lowest form is magnetic, which lowers it by 0.14 eV in r²SCAN, and it wasn't relaxed in that state. For As in place of Si, with one Si vacancy, at the interface: the final single point at its highest point along [110] is magnetic, which lowers it by 0.26 eV in r²SCAN, and it wasn't relaxed in that state. At the interface a lone Si vacancy's lowest form has antisites in r²SCAN. Those weren't sought systematically beside the guest, so the pair may be only metastable, and its values don't compare with that vacancy's.", "r²SCAN": 2.39, "PBEsol": 2.23, "RPBE": 2.14}], "agreement": {"margin": 0.05, "all methods": {"on_each_member's_sign": {"agree": 4, "disagree": 0}, "on_each_pair's_order": {"agree": 6, "disagree": 0}}, "PBEsol against r²SCAN": {"on_each_member's_sign": {"agree": 4, "disagree": 0}, "on_each_pair's_order": {"agree": 6, "disagree": 0}, "mean_difference": -0.0975, "mean_absolute_difference_as_percent_of_the_mean_size": 4.8, "mean_absolute_difference_in_changes_between_members_as_percent_of_their_mean_size": 32.7}, "RPBE against r²SCAN": {"on_each_member's_sign": {"agree": 4, "disagree": 0}, "on_each_pair's_order": {"agree": 6, "disagree": 0}, "mean_difference": -0.18, "mean_absolute_difference_as_percent_of_the_mean_size": 8.4, "mean_absolute_difference_in_changes_between_members_as_percent_of_their_mean_size": 20.9}}}, {"quantity": "segregation energy of the lowest state, in eV (negative where it's bound)", "methods_and_checks": ["r²SCAN forms and saddles in the DFT code, from a learned potential's search, with the other methods as single points on those structures, scaled to their own lattices. They're at 0 K, with one defect in a small periodic cell. Each migration barrier counts from the lowest state in its own cell, so an interface that binds the mover can have a higher one than the crystal and still carry more. A migration barrier leaves out the cost of forming the defect. Antisites weren't sought beside a guest, while one of the host's own defects stands for any small group that was found with that atom less or more. Guests weren't tried inside the liner or cap. This sort missed its lab check, of activation energies along wires' interfaces. Differences between liners or caps were off by 0.39 eV, or 128% of their measured size. Real liners and caps are often amorphous, and ours are crystals. "], "members": [{"member": "coherent interface of C54 TiSi2(001) with O-terminated α-quartz SiO2(0001)", "r²SCAN": -2.4, "PBEsol": -2.57, "RPBE": -2.4}, {"member": "coincidence interface of C54 TiSi2(001) with Si-terminated 3C-SiC(111)", "note": "The clean interface already has Ti on a site of the crystal's Si (0.8 Å from the plane) and Si on a site of the crystal's Ti (1.4 Å from the plane). Sites here are named by their atoms in the clean cell. So a guest or vacancy in such an atom's place is really on the other sublattice, and its binding includes that antisite's removal, while the other element in its place restores the crystal's order.", "r²SCAN": -2.2, "PBEsol": -1.89, "RPBE": -1.93}, {"member": "coincidence interface of C54 TiSi2(001) with Ta-terminated WC-type TaN(0001)", "note": "For As in place of Si, with one Si vacancy, at the interface: in r²SCAN, the cell without the defect is magnetic, which may be an artefact.", "r²SCAN": -1.8, "PBEsol": -1.67, "RPBE": -1.56}, {"member": "coincidence interface of C54 TiSi2(001) with Ti-terminated TiN(111)", "note": "For As in place of Si, with one Si vacancy, at the interface: in r²SCAN and RPBE, the cell without the defect is magnetic, which may be an artefact. For As in place of Si, with one Si vacancy, at the interface: the final single point at its lowest form is magnetic, which lowers it by 0.14 eV in r²SCAN, and it wasn't relaxed in that state. For As in place of Si, with one Si vacancy, at the interface: the final single point at its highest point along [110] is magnetic, which lowers it by 0.26 eV in r²SCAN, and it wasn't relaxed in that state. At the interface a lone Si vacancy's lowest form has antisites in r²SCAN. Those weren't sought systematically beside the guest, so the pair may be only metastable, and its values don't compare with that vacancy's.", "r²SCAN": -1.65, "PBEsol": -1.58, "RPBE": -1.49}], "agreement": {"margin": 0.05, "all methods": {"on_each_member's_sign": {"agree": 4, "disagree": 0}, "on_each_pair's_order": {"agree": 6, "disagree": 0}}, "PBEsol against r²SCAN": {"on_each_member's_sign": {"agree": 4, "disagree": 0}, "on_each_pair's_order": {"agree": 6, "disagree": 0}, "mean_difference": 0.085, "mean_absolute_difference_as_percent_of_the_mean_size": 8.4, "mean_absolute_difference_in_changes_between_members_as_percent_of_their_mean_size": 56.6}, "RPBE against r²SCAN": {"on_each_member's_sign": {"agree": 4, "disagree": 0}, "on_each_pair's_order": {"agree": 6, "disagree": 0}, "mean_difference": 0.168, "mean_absolute_difference_as_percent_of_the_mean_size": 8.3, "mean_absolute_difference_in_changes_between_members_as_percent_of_their_mean_size": 33.6}}}, {"quantity": "migration barrier in the easiest direction less the perfect crystal's, in eV", "methods_and_checks": ["r²SCAN forms and saddles in the DFT code, from a learned potential's search, with the other methods as single points on those structures, scaled to their own lattices. They're at 0 K, with one defect in a small periodic cell. Each migration barrier counts from the lowest state in its own cell, so an interface that binds the mover can have a higher one than the crystal and still carry more. A migration barrier leaves out the cost of forming the defect. Antisites weren't sought beside a guest, while one of the host's own defects stands for any small group that was found with that atom less or more. Guests weren't tried inside the liner or cap. This sort missed its lab check, of activation energies along wires' interfaces. Differences between liners or caps were off by 0.39 eV, or 128% of their measured size. Real liners and caps are often amorphous, and ours are crystals."], "members": [{"member": "coherent interface of C54 TiSi2(001) with O-terminated α-quartz SiO2(0001)", "r²SCAN": 0.97, "PBEsol": 0.91, "RPBE": 0.91}, {"member": "coincidence interface of C54 TiSi2(001) with Si-terminated 3C-SiC(111)", "note": "The clean interface already has Ti on a site of the crystal's Si (0.8 Å from the plane) and Si on a site of the crystal's Ti (1.4 Å from the plane). Sites here are named by their atoms in the clean cell. So a guest or vacancy in such an atom's place is really on the other sublattice, and its binding includes that antisite's removal, while the other element in its place restores the crystal's order.", "r²SCAN": 1.34, "PBEsol": 1.02, "RPBE": 1.14}, {"member": "coincidence interface of C54 TiSi2(001) with Ta-terminated WC-type TaN(0001)", "note": "For As in place of Si, with one Si vacancy, at the interface: in r²SCAN, the cell without the defect is magnetic, which may be an artefact.", "r²SCAN": 1.79, "PBEsol": 1.7, "RPBE": 1.57}, {"member": "coincidence interface of C54 TiSi2(001) with Ti-terminated TiN(111)", "note": "For As in place of Si, with one Si vacancy, at the interface: in r²SCAN and RPBE, the cell without the defect is magnetic, which may be an artefact. For As in place of Si, with one Si vacancy, at the interface: the final single point at its lowest form is magnetic, which lowers it by 0.14 eV in r²SCAN, and it wasn't relaxed in that state. For As in place of Si, with one Si vacancy, at the interface: the final single point at its highest point along [110] is magnetic, which lowers it by 0.26 eV in r²SCAN, and it wasn't relaxed in that state. At the interface a lone Si vacancy's lowest form has antisites in r²SCAN. Those weren't sought systematically beside the guest, so the pair may be only metastable, and its values don't compare with that vacancy's.", "r²SCAN": 1.69, "PBEsol": 1.45, "RPBE": 1.44}], "agreement": {"margin": 0.05, "all methods": {"on_each_member's_sign": {"agree": 4, "disagree": 0}, "on_each_pair's_order": {"agree": 6, "disagree": 0}}, "PBEsol against r²SCAN": {"on_each_member's_sign": {"agree": 4, "disagree": 0}, "on_each_pair's_order": {"agree": 6, "disagree": 0}, "mean_difference": -0.178, "mean_absolute_difference_as_percent_of_the_mean_size": 12.3, "mean_absolute_difference_in_changes_between_members_as_percent_of_their_mean_size": 33.1}, "RPBE against r²SCAN": {"on_each_member's_sign": {"agree": 4, "disagree": 0}, "on_each_pair's_order": {"agree": 6, "disagree": 0}, "mean_difference": -0.183, "mean_absolute_difference_as_percent_of_the_mean_size": 12.6, "mean_absolute_difference_in_changes_between_members_as_percent_of_their_mean_size": 21.0}}}, {"quantity": "activation energy of that mover's dilute flux in the easiest direction less the perfect crystal's, in eV (with the segregation energy counted)", "methods_and_checks": ["r²SCAN forms and saddles in the DFT code, from a learned potential's search, with the other methods as single points on those structures, scaled to their own lattices. They're at 0 K, with one defect in a small periodic cell. Each migration barrier counts from the lowest state in its own cell, so an interface that binds the mover can have a higher one than the crystal and still carry more. A migration barrier leaves out the cost of forming the defect. Antisites weren't sought beside a guest, while one of the host's own defects stands for any small group that was found with that atom less or more. Guests weren't tried inside the liner or cap. This sort missed its lab check, of activation energies along wires' interfaces. Differences between liners or caps were off by 0.39 eV, or 128% of their measured size. Real liners and caps are often amorphous, and ours are crystals. "], "members": [{"member": "coherent interface of C54 TiSi2(001) with O-terminated α-quartz SiO2(0001)", "r²SCAN": -1.43, "PBEsol": -1.66, "RPBE": -1.49}, {"member": "coincidence interface of C54 TiSi2(001) with Si-terminated 3C-SiC(111)", "note": "The clean interface already has Ti on a site of the crystal's Si (0.8 Å from the plane) and Si on a site of the crystal's Ti (1.4 Å from the plane). Sites here are named by their atoms in the clean cell. So a guest or vacancy in such an atom's place is really on the other sublattice, and its binding includes that antisite's removal, while the other element in its place restores the crystal's order.", "r²SCAN": -0.86, "PBEsol": -0.87, "RPBE": -0.78}, {"member": "coincidence interface of C54 TiSi2(001) with Ta-terminated WC-type TaN(0001)", "note": "For As in place of Si, with one Si vacancy, at the interface: in r²SCAN, the cell without the defect is magnetic, which may be an artefact.", "r²SCAN": -0.01, "RPBE": 0.02}, {"member": "coincidence interface of C54 TiSi2(001) with Ti-terminated TiN(111)", "note": "For As in place of Si, with one Si vacancy, at the interface: in r²SCAN and RPBE, the cell without the defect is magnetic, which may be an artefact. For As in place of Si, with one Si vacancy, at the interface: the final single point at its lowest form is magnetic, which lowers it by 0.14 eV in r²SCAN, and it wasn't relaxed in that state. For As in place of Si, with one Si vacancy, at the interface: the final single point at its highest point along [110] is magnetic, which lowers it by 0.26 eV in r²SCAN, and it wasn't relaxed in that state. At the interface a lone Si vacancy's lowest form has antisites in r²SCAN. Those weren't sought systematically beside the guest, so the pair may be only metastable, and its values don't compare with that vacancy's.", "PBEsol": -0.13, "RPBE": -0.05}]}]}